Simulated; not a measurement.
{"formula": "CsSr2TaO5", "space_group": "Immm", "property": "effective masses", "method": {"name": "r²SCAN without spin–orbit coupling or phonons, as the bare bands' conductivity masses, averaged over each edge's carriers at 300 K", "program": "The DFT code and BoltzTraP2 26.3.1", "known_error": "We have no test on bands as narrow as its holes', whose masses depend strongly on the functional, and whose real carriers often hop as small polarons, while in our tests the electrons' masses of 12 semiconductors were 8% off HSE06's."}, "notes": ["A carrier's mass is the harmonic mean over directions.", "The distance to the next band is the least at one k-point, among the states within 0.1 eV of the edge.", "Spin–orbit coupling on its heavy atoms can change the masses markedly.", "Coordinates of k are in the reciprocal axes of the conventional cell.", "The remaining notes are on the crystal's structure and ground state.", "In a wide-gap oxide of Ti, V, Nb, Ta, Mo or W, the gap in r²SCAN is typically 0 to 15% below the measured edge of absorption, by our tests."], "caution": "Some of these results are doubtful; see the notes after them.", "values": {"electron_mass_mₑ": 1.5, "electron_masses_by_direction_mₑ": {"along a": 0.93, "along c": 1.6, "along b": 3.5}, "electron_density_of_states_mass_mₑ": 1.9, "effective_density_of_conduction_states_at_300_K_per_cm3": 6.4e+19, "conduction_bottom_at": "Γ", "distance_to_the_next_conduction_band_eV": 0.0, "hole_mass_mₑ": 5.7, "hole_masses_by_direction_mₑ": {"along b": 4.1, "along a": 5.8, "along c": 8.8}, "hole_density_of_states_mass_mₑ": 11, "effective_density_of_valence_states_at_300_K_per_cm3": 9.7e+20, "valence_top_at": "near k = (0.23, 0, 1)", "distance_to_the_next_valence_band_eV": 0.09}, "structure": {"cell": {"a": 4.056, "b": 6.447, "c": 11.35}, "sites": [["Cs", "2a", 0, 0, 0], ["Sr", "4j", 0.5, 0, 0.2744], ["Ta", "2c", 0.5, 0.5, 0], ["O", "2d", 0.5, 0, 0.5], ["O", "8l", 0, 0.2077, 0.3694]], "relaxed_in": "r²SCAN", "starting_structure": "a guess, made by putting other elements into another crystal's structure, and relaxing or resizing it with learned potentials"}, "ground_state": {"method": "r²SCAN", "program": "dft", "energy_above_hull_meV_per_atom": 7, "magnetic_order": "none"}, "notes_on_the_results": {"notes": ["HSE06 puts the valence top at zone-boundary point k = (0.5, 0, 0.5), so the holes' masses may differ from these."]}, "run_times": {"this_property": ["r²SCAN single point with band energies, 3 runs (9 atoms, 72 k-points): from 6 s (bands at 1 k-point) to 11 s (bands at 77 k-points) on 4 vCPUs (Intel Xeon), summing to 26 s.", "r²SCAN single point with band energies, 4 runs (9 atoms, 72 k-points): from 5 s (bands at 293 k-points) to 16 s (bands at 320 k-points) on 16 vCPUs (Intel Xeon), summing to 34 s.", "BoltzTraP2, band interpolation and Boltzmann transport (9 atoms, 6 bands, 587 irreducible k-points): 32 s on 4 vCPUs (AMD EPYC).", "Together these used 13 vCPU-minutes."]}}